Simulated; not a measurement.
{"formula": "Cd3PAt3", "space_group": "Pm", "property": "relaxed structure and formation energy", "method": {"name": "r²SCAN+rVV10", "program": "our DFT code", "known_error": "On compounds with a large volume per atom in our tests, it missed measured formation enthalpies by 0.06 eV per atom and volumes by 1.7% on average."}, "notes": ["A learned potential took the relaxation's first steps, and DFT finished it. No distortion of lower symmetry was looked for, except any that an order of spins or orbitals brings, so the crystal may be unstable against one.", "The values with spin–orbit coupling rest on a further run, with no atom moved. All the others leave it out. In our tests on six compounds, our DFT code and VASP differed by 0.01 eV per atom on average in the coupling's effect on the formation energy.", "The hull is built from a list of measured and predicted phases of these elements, in the same method. Most of those were relaxed by a learned potential and then loosely by DFT, which in a few left the potential's cell as it was.", "A label such as Cd1 counts that element's sites, in the structure's order.", "Nearly all the compounds of At from which the hull is built are copies of like elements' compounds, so a missing competing phase is likelier than usual.", "Spin–orbit coupling, left out unless a result names it, is strong in At. In our r²SCAN tests it raised four astatides' formation energies by 0.2 eV per At atom, lowered KAtF₄'s by as much, and narrowed the astatides' gaps by up to 0.9 eV.", "Astatine has no stable isotope, so this crystal is radioactive.", "Its two gaps alone don't show whether spin–orbit coupling has inverted the bands.", "The gap in r²SCAN+rVV10 is typically 20 to 30% too narrow, by our tests.", "With spin–orbit coupling a gap in r²SCAN+rVV10 is usually too narrow, unless the bands are inverted, so it needn't be nearer the real one than the gap without."], "structure": {"cell": {"a": 7.417, "b": 4.475, "c": 7.8, "beta": 90.39}, "sites": [["Cd", "1a", 0, 0, 0], ["Cd", "1a", 0.4568, 0, 0.749], ["Cd", "1b", 0.0363, 0.5, 0.5939], ["P", "1a", 0.1243, 0, 0.7063], ["At", "1a", 0.6223, 0, 0.0854], ["At", "1b", 0.1515, 0.5, 0.2152], ["At", "1b", 0.626, 0.5, 0.5469]], "relaxed_in": "r²SCAN+rVV10", "before_relaxation": {"source": "a guess, made by putting other elements into another crystal's structure, with its cell estimated from like compounds, by learned potentials and a fit to DFT's volumes", "space_group": "Pm", "cell": {"a": 7.503, "b": 4.543, "c": 7.924, "beta": 90.49}, "sites": [["Cd", "1a", 0, 0, 0], ["Cd", "1a", 0.4491, 0, 0.7542], ["Cd", "1b", 0.0404, 0.5, 0.5989], ["P", "1a", 0.1205, 0, 0.7096], ["At", "1a", 0.6218, 0, 0.0875], ["At", "1b", 0.1452, 0.5, 0.2181], ["At", "1b", 0.6276, 0.5, 0.5598]]}}, "values": {"formation_energy_eV_per_atom": -0.379, "energy_above_hull_meV_per_atom": 9, "band_gap_eV": 1.29, "gap_is_direct": true, "least_direct_gap_eV": 1.29, "density_g_per_cm3": 6.4, "volume_Å3_per_atom": 36.98, "magnetic_order": "none", "formation_energy_with_spin_orbit_eV_per_atom": -0.307, "band_gap_with_spin_orbit_eV": 0.78, "least_direct_gap_with_spin_orbit_eV": 0.78, "dimensions_of_bonding": 3, "is_polar": true, "nearest_neighbours_Å": {"Cd–P": 2.48, "Cd–At": 2.88}, "neighbours": {"Cd1 and Cd2": "1 P at 2.48 to 2.49 Å and 3 At at 2.88 to 3.02 Å [CdPAt₃ tetrahedron, angles 96 to 126°]", "Cd3": "2 P at 2.49 Å (128° apart) and 2 At at 3.06 and 3.08 Å [CdP₂At₂ tetrahedron, angles 100 to 128°]", "P": "4 Cd (1 at 2.48 and 3 at 2.49 Å)", "At1": "2 Cd at 2.88 and 2.89 Å (101° apart)", "At2 and At3": "3 Cd at 3.01 to 3.08 Å"}, "shortest_distances_of_other_pairs_Å": {"Cd–Cd": 3.89}, "lowest_mixture_of_other_formulas": [{"formula": "Cd4P2At3", "space_group": "Pbca", "share_of_atoms": 0.643, "formation_energy_eV_per_atom": -0.343, "structure_is_by_analogy": true}, {"formula": "CdAt2", "space_group": "R-3m", "share_of_atoms": 0.321, "formation_energy_eV_per_atom": -0.52, "structure_is_by_analogy": true}, {"formula": "Cd", "share_of_atoms": 0.036}], "energy_above_that_mixture_meV_per_atom": 9}, "notes_on_the_results": {"notes": ["The formation energy is relative to hcp Cd, black P (measured enthalpies usually start from red P or else from white P, which lies higher) and solid At₂ (a calculated form, as the solid has never been made).", "Another structure of this formula, one built by analogy with a form of Cd₃PCl₃, in space group P-3m1, lies 63 meV per atom above the crystal.", "The relaxed crystal is itself among the listed phases, one built by analogy with a form of Cd₃PI₃.", "No moments survive from a start with parallel spins.", "The band gap is direct, at Γ."]}, "run_times": {"relaxation_and_ground_state": ["The learned potential PET-MAD, first guess at the structure, which DFT may not use (7 atoms): 13 s on 4 vCPUs (AMD EPYC).", "Our DFT code, r²SCAN+rVV10 single point, 2 runs (7 atoms): 17 s (24 k-points) and 2.0 min (36 k-points, spin-polarised) on 4 vCPUs (Intel Xeon).", "Our DFT code, r²SCAN+rVV10 relaxation (7 atoms, 36 k-points, 19 steps): 5.6 min on 4 vCPUs (Intel Xeon).", "Our DFT code, r²SCAN+rVV10 relaxation (7 atoms, 168 k-points, 7 steps): 2.0 min on 16 vCPUs (Intel Xeon).", "Our DFT code, r²SCAN+rVV10 single point with band energies, 2 runs (7 atoms, 45 k-points): 21 s (bands at 5 k-points) and 42 s (bands at 64 k-points) on 4 vCPUs (Intel Xeon).", "Our DFT code, r²SCAN+rVV10+SOC single point with band energies, 2 runs (7 atoms, 24 k-points): 63 s (bands at 11 k-points) and 6.7 min (with a search for the band edges over many further k-points) on 16 vCPUs (Intel Xeon).", "Together these used 3.2 vCPU-hours."]}}